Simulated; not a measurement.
{"formula": "Sr4GeSi3", "space_group": "Pmm2", "property": "Bader charges", "method": {"name": "r²SCAN, with Bader's analysis of the density", "program": "our DFT code", "known_error": "In our tests on over 100 crystals, our DFT code's and VASP's mean charges of an element differed by 0.01 e in the median, and by about 0.3 e at most, in perchlorates, where our DFT code's match a calculation with all the electrons."}, "notes": ["Sites are numbered by element in the order of the structure's list, and are given only where an element's atoms differ by 0.05 e or more.", "A Bader charge is not an oxidation state: in a salt it's usually smaller, and in an alloy it also counts how the atoms share the space.", "Our own script averages the atoms' charges, and gives any maximum of the density on a bond between two like atoms of a non-metal or metalloid to those atoms.", "Electrons between the atoms, as in an electride, count as an atom's unless the density has a maximum there."], "values": {"mean_charges_e": {"Sr": 1.29, "Ge": -1.36, "Si": -1.27}, "charges_of_unlike_sites_e": {"Si1": -1.29, "Si2": -1.23, "Si3": -1.3}, "mean_basin_volumes_Å3": {"Sr": 21.4, "Ge": 35.0, "Si": 34.3}}, "structure": {"cell": {"a": 4.09, "b": 4.827, "c": 11.322}, "sites": [["Sr", "1a", 0, 0, 0], ["Sr", "1b", 0, 0.5, 0.4979], ["Sr", "1c", 0.5, 0, 0.2746], ["Sr", "1d", 0.5, 0.5, 0.7749], ["Ge", "1a", 0, 0, 0.7042], ["Si", "1b", 0, 0.5, 0.1999], ["Si", "1c", 0.5, 0, 0.5701], ["Si", "1d", 0.5, 0.5, 0.0731]], "relaxed_in": "r²SCAN", "starting_structure": "a guess, made by putting other elements into another crystal's structure, and relaxing or resizing it with learned potentials"}, "ground_state": {"method": "r²SCAN", "program": "our DFT code", "energy_above_hull_meV_per_atom": 4, "magnetic_order": "none"}, "run_times": {"this_property": ["Our DFT code, r²SCAN single point with Bader charges (8 atoms, 360 k-points): 31 s on 4 vCPUs (AMD EPYC)."]}}